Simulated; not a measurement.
{"property": "how strain changes a point defect's energies", "host": "wurtzite GaN", "formula": "GaN", "defect": "O on a site of N", "symbol": "O_N", "method": "Plane-wave PAW DFT, in a supercell of 156 sites with one k-point away from Γ, Gaussian smearing of 0.01 eV and no symmetry, at 0 K and without vibrations, dispersion or spin–orbit coupling. Each charge starts from its own lowest site, structure and spin, which a search of many sites, rebonded shapes and random moves had found in r²SCAN and HSE06, without strain and with an older build. HSE06 relaxed the atoms to 0.005 eV/Å without strain, and to 0.01 at each strain of the series. DD-r²SCAN and r²SCAN each moved the atoms again, without strain. Each method has its own lattice and elastic constants, and its cutoff's middle is 510 eV in HSE06, 570 eV in DD-r²SCAN and 570 eV in r²SCAN. DD-r²SCAN is a dielectric-dependent global hybrid on r²SCAN, whose 18.4% of exact exchange is the inverse of r²SCAN's optical permittivity. G₀W₀ gives only the slope of the host's gap, on r²SCAN's orbitals and lattice and among 6×6×2 k-points, and warned that its gap or screening isn't converged. Each relaxed cell was searched for lower electronic states. A strained one starts from the unstrained structure and magnetic order, so another form may come lower under strain. Dipoles come from the stress less the perfect supercell's, averaged over the defect's own symmetry. Charged formation energies have Kumagai and Oba's correction, with r²SCAN's static permittivity and its slope in the strain. Their dipoles take the band edge's own slope, in place of the program's estimated offset.", "known_error": "Against measurements, and as a share of their mean size, HSE06 missed the volumes of 12 dopants in Si, Ge, GaAs and diamond by 20% on average, the pressure shifts of 16 levels in Si, Ge, GaAs and InP by 19%, and the traceless dipoles of 6 defects in Si and diamond by 26%, with every clear sign right. Most of those levels' shifts are largely the band's own. No other host was checked, and so no oxide or nitride.", "definitions": "Strain and stress are positive in tension. The conventional cell's a lies along x and its b in the plane of x and y, and tensors are listed as xx, yy, zz, yz, xz and xy. The elastic dipole is minus the formation energy's slope in the strain, with the atoms' chemical potentials fixed. The relaxation volume is that energy's slope in the pressure, where 1 Å³ is 6.24 meV/GPa. It's the crystal's change of volume at a fixed number of sites. An atom's listed neighbours are only its nearest, and may leave out bonds that are over about a tenth longer. A charged defect's values depend on where its electrons go, and have the Fermi level tied to the valence band's top unless they name the conduction band. Where a strain splits either edge, dipoles and slopes take its mean, while the series takes the highest valence state and the lowest conduction one. Under biaxial strain the crystal is a film on the named plane with a free face, and under uniaxial stress a bar along the named direction with free sides, both by linear elasticity. The values hold only for the printed form and its copies under the host's symmetry. Any form on an unlike site or along an unlike bond (basal instead of along c, or the reverse) wasn't strained, though it can lie close in energy and have slopes of the other sign.", "notes": [], "host_crystal": {"space_group": "P6_3mc", "a_b_c_Å": {"HSE06": [3.185, 3.185, 5.178], "DD-r²SCAN": [3.171, 3.171, 5.157], "r²SCAN": [3.184, 3.184, 5.184]}, "volume_per_atom_Å3": {"HSE06": 11.37, "DD-r²SCAN": 11.23, "r²SCAN": 11.38}, "bulk_modulus_GPa": {"HSE06": 199, "DD-r²SCAN": 209, "r²SCAN": 196}, "elastic_constants_in_HSE06_GPa": {"C11": 368, "C12": 134, "C13": 96, "C33": 402, "C44": 101, "C66": 117}, "band_gap_eV": {"HSE06": 3.22, "DD-r²SCAN": 3.81, "r²SCAN": 2.37}, "gap_under_pressure_meV_per_GPa": {"HSE06": 38.6, "DD-r²SCAN": 37.6, "r²SCAN": 35.7, "G₀W₀": 46.2}, "dipole_to_add_per_unit_charge_for_the_conduction_band_in_HSE06_eV": [5.9, 5.9, 11.2, 0.0, 0.0, 0.0]}, "states": [{"charge": 1, "net_spin_μB": 0, "structure_in_HSE06": {"point_group_within_0.1_Å": "3m", "in_words": "One O has 4 Ga at 2.03 to 2.04 Å, and lies on a site of N, which in the perfect crystal has 4 neighbours at a mean 1.95 Å.", "nearest_atoms_Å": ["O 0.00 0.00 0.00", "Ga 1.66 0.96 0.66", "Ga 0.00 -1.92 0.66", "Ga -1.66 0.96 0.66", "Ga 0.00 0.00 -2.04"]}, "Bader_charges_and_volumes_in_HSE06": "O -1.36 e and 13.0 Å³; the perfect host's Ga +1.69 e and 9.1 Å³; the perfect host's N -1.69 e and 13.7 Å³", "elastic_dipole_eV": {"HSE06": [1.9, 1.9, -1.3, 0.0, 0.0, 0.0], "DD-r²SCAN": [1.8, 1.8, -1.5, 0.0, 0.0, 0.0], "r²SCAN": [2.2, 2.2, -1.2, 0.0, 0.0, 0.0]}, "relaxation_volume_Å3": {"HSE06": 0.6, "DD-r²SCAN": 0.5, "r²SCAN": 0.9}, "relaxation_volume_with_the_Fermi_level_at_the_conduction_band_Å3": {"HSE06": 6.8, "DD-r²SCAN": 6.6, "r²SCAN": 6.6}, "slopes_of_the_formation_energy": {"meV_per_%_of_biaxial_strain": {"(0 0 1)": {"HSE06": -44, "DD-r²SCAN": -44, "r²SCAN": -50}}, "meV_per_%_of_strain_under_uniaxial_stress": {"[1 0 0]": {"HSE06": -15, "DD-r²SCAN": -15, "r²SCAN": -17}}}}], "agreement_of_the_methods": "Each of the defect's volumes and slopes has 3 methods. Of the 4 that aren't close to zero, they agree on every sign, and their range is a median 12% of the largest size.", "series_in_HSE06": {"hydrostatic_pressure": {"volume_change_%": [-1.5, 0.0, 1.5], "pressure_GPa": [3.09, 0.0, -2.88], "band_gap_eV": [3.341, 3.225, 3.11], "charge_+1": {"change_in_formation_energy_meV": [12, 0, -12], "the_same_at_the_conduction_band_meV": [128, 0, -127], "mean_distance_from_O_to_its_4_nearest_Ga_Å": [2.02, 2.032, 2.044]}}, "biaxial_strain_on_(0 0 1)": {"strain_%": [-2.0, -1.0, 0.0, 1.0, 2.0], "stress_GPa": [-9.77, -4.71, 0.0, 4.37, 8.4], "volume_change_per_unit_strain": 1.52, "band_gap_eV": [3.321, 3.282, 3.225, 3.094, 2.944], "rise_of_the_valence_top_beyond_its_mean_slope_meV": [15, 4, 0, 62, 137], "charge_+1": {"change_in_formation_energy_meV": [93, 46, 0, 15, 38], "the_same_at_the_conduction_band_meV": [189, 103, 0, -116, -242], "mean_distance_from_O_to_its_4_nearest_Ga_Å": [2.007, 2.02, 2.032, 2.045, 2.058]}}, "uniaxial_stress_along_[1 0 0]": {"strain_%": [-1.0, 0.0, 1.0], "stress_GPa": [-3.15, 0.0, 3.02], "volume_change_per_unit_strain": 0.52, "band_gap_eV": [3.206, 3.225, 3.166], "rise_of_the_valence_top_beyond_its_mean_slope_meV": [39, 0, 36], "charge_+1": {"change_in_formation_energy_meV": [53, 0, 19], "the_same_at_the_conduction_band_meV": [34, 0, -40], "mean_distance_from_O_to_its_4_nearest_Ga_Å": [2.028, 2.032, 2.036]}}}, "run_times": ["HSE06 relaxation and search for lower states of the perfect supercell, in the DFT code (156 atoms): 30 s on one H200.", "HSE06 relaxation and search for lower states, in the DFT code (156 atoms): 35 s on one H200.", "HSE06 relaxations and searches for lower states under strain of the perfect supercell, in the DFT code, 3 runs (156 atoms): 46 to 88 s each on one H200.", "HSE06 relaxations and searches for lower states under strain, in the DFT code (156 atoms): 182 s on one H200.", "DD-r²SCAN relaxation and search for lower states of the perfect supercell, in the DFT code (156 atoms): 40 s on one H200.", "DD-r²SCAN relaxation and search for lower states, in the DFT code (156 atoms): 41 s on one H200.", "r²SCAN relaxation and search for lower states of the perfect supercell, in the DFT code (156 atoms): 181 s on 8 vCPUs (AMD EPYC).", "r²SCAN relaxation and search for lower states, in the DFT code (156 atoms): 132 s on 8 vCPUs (AMD EPYC)."]}